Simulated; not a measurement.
{"formula": "YGaTe3", "space_group": "Ama2", "property": "Seebeck coefficient against doping and temperature", "of": {"carriers": "holes"}, "method": {"name": "Boltzmann equation at a constant relaxation time, on HSE06's bands with spin–orbit coupling, as our own script fitted them to its levels and r²SCAN's", "program": "The DFT code and BoltzTraP2 26.3.1", "known_error": "In our tests on 16 doped crystals with gaps under 1 eV in r²SCAN, it missed 66 measured coefficients by 20 μV/K in the median, and nine in ten by under 70. Our checks add no k-points between the lines that a note describes, so a value can occasionally be off by several times what they show, above all where many bands cross near an edge, as in a supercell."}, "notes": ["Each mass is that of one parabolic band with as many holes and the same conductivity or Seebeck coefficient. Those are of the holes alone, and count the undoped crystal's own among them.", "The values without an axis are for grains of all orientations side by side.", "While one sign of carrier conducts, the coefficient depends on how the relaxation time changes with energy, and not on its length. The second set of values has scattering in proportion to the density of states, which in doped crystals missed measurements by more, nearly always falling short, and sometimes had the wrong sign.", "The highest power factor is sought among the dopings of 10¹⁷ to 10²¹ per cm³ that give the coefficient the carriers' own sign, and leave the Fermi level within 0.5 eV of the gap.", "Doping only moves the Fermi level in the static crystal's bands, which is crude at 10²¹ per cm³. Phonon drag and polarons are left out, and whether the crystal can be so doped or so heated isn't calculated.", "The remaining notes are on the crystal's structure and ground state.", "Without spin–orbit coupling, a narrow gap in r²SCAN+rVV10 of a compound of Sb, Te, Hg or Tl can be too wide as well as too narrow.", "With spin–orbit coupling a gap in r²SCAN+rVV10 is usually too narrow, so it needn't be nearer the real one than the gap without."], "caution": "Some of these results are doubtful; see the notes after them.", "structure": {"cell": {"a": 4.266, "b": 23.641, "c": 7.068}, "sites": [["Y", "4b", 0.25, 0.168, 0], ["Ga", "4b", 0.25, 0.3784, 0.0747], ["Te", "4b", 0.25, 0.0687, 0.7189], ["Te", "4b", 0.25, 0.2769, 0.2401], ["Te", "4b", 0.25, 0.3959, 0.7139]], "relaxed_in": "r²SCAN+rVV10", "starting_structure": "a guess, made by putting other elements into a known structure and scaling its cell"}, "values": {"net_doping_per_cm3": [1e+18, 1e+19, 1e+20, 1e+21], "seebeck_coefficient_microvolt_per_K": {"300 K": [392, 207, 69, 24], "600 K": [492, 297, 123, 48], "900 K": [477, 351, 168, 69]}, "seebeck_coefficient_with_scattering_by_density_of_states_microvolt_per_K": {"300 K": [325, 141, 42, -12], "600 K": [425, 233, 77, -15], "900 K": [384, 286, 110, -11]}, "seebeck_coefficient_by_axis_microvolt_per_K": {"a": {"300 K": [394, 208, 70, 26], "600 K": [491, 296, 120, 51], "900 K": [482, 348, 164, 75]}, "b": {"300 K": [359, 169, 37, 6], "600 K": [448, 254, 96, 28], "900 K": [381, 319, 153, 48]}, "c": {"300 K": [402, 218, 75, 24], "600 K": [505, 310, 134, 44], "900 K": [485, 366, 183, 61]}}, "conductivity_over_relaxation_time_1e18_per_ohm_m_s": {"300 K": [0.076, 0.73, 5.7, 27], "600 K": [0.062, 0.61, 5.1, 26], "900 K": [0.057, 0.51, 4.5, 25]}, "conductivity_over_relaxation_time_by_axis_1e18_per_ohm_m_s": {"a": {"300 K": [0.16, 1.5, 12, 46], "600 K": [0.13, 1.2, 11, 47], "900 K": [0.12, 1.0, 9.2, 47]}, "b": {"300 K": [0.022, 0.19, 0.81, 4.6], "600 K": [0.013, 0.12, 0.73, 4.2], "900 K": [0.01, 0.086, 0.65, 3.7]}, "c": {"300 K": [0.051, 0.5, 4.5, 30], "600 K": [0.046, 0.45, 4.1, 28], "900 K": [0.045, 0.41, 3.8, 26]}}, "undoped_seebeck_coefficient_microvolt_per_K": {"600 K": -137, "900 K": -128}, "undoped_seebeck_coefficient_with_scattering_by_density_of_states_microvolt_per_K": {"600 K": -335, "900 K": -233}, "undoped_seebeck_coefficient_by_axis_microvolt_per_K": {"a": {"600 K": -87, "900 K": -82}, "b": {"600 K": -429, "900 K": -320}, "c": {"600 K": -135, "900 K": -167}}, "undoped_conductivity_over_relaxation_time_1e18_per_ohm_m_s": {"600 K": 0.00093, "900 K": 0.025}, "undoped_conductivity_over_relaxation_time_by_axis_1e18_per_ohm_m_s": {"a": {"600 K": 0.0018, "900 K": 0.048}, "b": {"600 K": 0.00032, "900 K": 0.0073}, "c": {"600 K": 0.00068, "900 K": 0.021}}, "undoped_carriers_of_each_sign_per_cm3": {"600 K": 6200000000000000.0, "900 K": 2e+17}, "fermi_level_below_the_valence_band_top_eV": {"300 K": [-0.05, 0.02, 0.14, 0.49], "600 K": [-0.17, -0.04, 0.12, 0.48], "900 K": [-0.31, -0.13, 0.08, 0.45]}, "conductivity_mass_in_electron_masses": {"300 K": [0.37, 0.39, 0.5, 1.0], "600 K": [0.45, 0.46, 0.55, 1.1], "900 K": [0.54, 0.55, 0.62, 1.1]}, "seebeck_mass_in_electron_masses": {"300 K": [0.46, 0.47, 0.51, 0.8], "600 K": [0.49, 0.5, 0.5, 0.8], "900 K": [0.51, 0.51, 0.52, 0.79]}, "highest_power_factor_over_relaxation_time_1e10_W_per_m_K2_s": {"300 K": 3.7, "600 K": 8.2, "900 K": 13}, "doping_at_that_power_factor_per_cm3": {"300 K": 3e+19, "600 K": 6e+19, "900 K": 1e+20}, "seebeck_coefficient_at_that_power_factor_microvolt_per_K": {"300 K": 131, "600 K": 160, "900 K": 160}, "gap_of_these_bands_eV": 0.84}, "ground_state": {"method": "r²SCAN+rVV10", "program": "dft", "energy_above_hull_meV_per_atom": 55, "magnetic_order": "none"}, "notes_on_the_results": {"notes": ["The bands are r²SCAN's, corrected by a fit to HSE06's own levels at 36 k-points. Near the edges the fit misses a point that is left out of it by about 2 meV, on average.", "The bands have a gap of 0.84 eV, against a gap of 0.51 eV in r²SCAN with spin–orbit coupling. HSE06 was made self-consistent on a thin k-mesh, which can widen a narrow gap by about 0.05 eV.", "Within 0.3 eV of their top, the valence bands have maxima at Γ (one valley).", "The sums count the calculated bands' states within 1.2 eV of the band edges, with BoltzTraP2's limit on the Fermi function's argument (fd._FD_XMAX) set to 60. For the second set, our script finds the mean squared velocity at each energy in bins of 0.005 meV, on up to eight randomly shifted k-meshes.", "BoltzTraP2 interpolated the bands from 548 k-points that symmetry leaves distinct, and misses further points near the edges by about 1 meV. The crystal's lattice planes lie up to 11.8 Å apart, so each k-point near a band edge was put on a line of 16 across the zone, at right angles to those planes. As a check, the sums were repeated with lines of half as many, and with a Fourier series that is smoother from one line to the next, each time with other random shifts. That changes the given tables of Seebeck coefficients and conductivities by 4% or less, with a coefficient's size taken as at least 86 μV/K and at most 500.", "The undoped crystal's own electrons and holes change the coefficient by 10 μV/K or more up to 10¹⁸ per cm³ at 900 K, and the second set's often at heavier doping and lower temperature too. Those values hang on the gap, and on giving electrons and holes the same relaxation time.", "The undoped values hang on the gap, and the coefficient above all on the assumption that electrons and holes have the same relaxation time. At 600 K they hold only for a perfect crystal, since a real one's defects can outnumber so few carriers. At 300 K so few carriers cross the gap that they aren't given."]}, "run_times": {"this_property": ["r²SCAN single point, 2 runs (10 atoms): 14 s (32 k-points) and 23 s (112 k-points) on 4 vCPUs (AMD EPYC).", "r²SCAN single point with band energies (10 atoms, 60 k-points, bands at 91 k-points): 20 s on 16 vCPUs (AMD EPYC).", "r²SCAN single point with band energies (10 atoms, 60 k-points, bands at 8 k-points): 26 s on 4 vCPUs (AMD EPYC).", "r²SCAN+SOC single point with band energies, 5 runs (10 atoms, 60 k-points): from 16 s (bands at 6 k-points) to 92 s (bands at 71 k-points) on 16 vCPUs (Intel Xeon), summing to 4.7 min.", "Gaussian-process model of a hybrid's correction to the bands, 3 runs: 3 s each on 4 vCPUs (Intel Xeon), summing to 9 s.", "HSE06+SOC single point with band energies, 2 runs (10 atoms, 12 k-points, light settings): 4.0 min (bands at 12 k-points) and 11 min (bands at 18 k-points) on 16 vCPUs (Intel Xeon).", "r²SCAN+SOC single point with band energies, 4 runs (10 atoms, 60 k-points, bands at 86 k-points): 80 to 88 s each on 16 vCPUs (Intel Xeon), summing to 5.7 min.", "BoltzTraP2, band interpolation and Boltzmann transport, 3 runs (10 atoms, 16 bands): from 18 s (548 irreducible k-points) to 26 s (368 irreducible k-points) on 4 vCPUs (AMD EPYC), summing to 70 s.", "BoltzTraP2, band interpolation and search for valleys (10 atoms, 16 bands, 210 irreducible k-points): 8 s on 4 vCPUs (AMD EPYC).", "Together these used 6.9 vCPU-hours."]}}